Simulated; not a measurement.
{"material": "I-42d MgGeAs₂(001) on R-3 Ba₂BiSbO₆(01-12)", "family": "junctions of semiconductors and insulators", "design": {"substrate": "Ba2BiSbO6", "film": "MgGeAs2", "fit": 1}, "method": "One abrupt interface between two stoichiometric slabs in vacuum, at 0 K, with the film strained to the substrate. Indices are on the axes of each space group's standard setting. Each crystal was relaxed beforehand in r²SCAN+rVV10 in VASP. The learned potential PET-MAD ranked its faces and endings, and with D3 chose the arrangement, and but for magnetic metals and some other magnets set the film's thinning and inner displacements and each slab's far face, which DFT holds as they are. r²SCAN+rVV10 in our DFT code (PAW, 480 eV, dipole correction) relaxed up to 6 Å on each side of the interface, and the same atoms of each slab alone, for up to three pairs of endings. The values are those of the pair with the highest work of separation less the cost of its two cuts, which is the potential's less what the bare slabs gain in DFT. A further search with PET-MAD and D3 then tried Ba₂BiSbO₆(01-12) with further neutral cuts. Its best pair of endings was relaxed in the same way, with its next if that was within 0.5 J/m², unless the potential put them over 1.5 J/m² behind the first search's best. They're ranked against single points of the first search's leading pair on that build, whose relaxed bare film they use where they share it. In that ranking the cuts' costs are from the bare slabs' DFT energies. Any lead of under 0.4 J/m² then counts as a tie, as does one against a further pair that rests on the cost of a slab whose two faces are unlike. Band edges are those of the unstrained bulk crystals in HSE06, plus any spin–orbit shift, lined up by the atoms' potentials in each slab's middle, and followed to the interface along any field there. The spin–orbit shifts of Ba₂BiSbO₆ are HSE06's own, on that build. They're how far the whole zone's edges move, against the mean potential, when the coupling is turned on. The spin–orbit shifts of MgGeAs₂ are from r²SCAN in VASP.", "check_against_measurements": {"summary": "The valence offsets were compared with published measurements on 103 pairs, whatever face was measured, and the conduction offsets on 40, many of them derived from measured gaps. They were 0.91 and 0.93 eV off (root mean square). Half of the valence offsets were within 0.38 eV, but 19 missed by over 1 eV, and the worst by 3.9 eV. Sorted afterwards, those with a face that is said to be made neutral by a partly filled plane, or with a warning of a field, did no better than predicting no change, and those with a gap of over 6 eV were about 1.2 eV off. The work and the dipole are unchecked. About a fifth of the library was added after this comparison: most of its magnets, ordered alloys and semimetals, every crystal of over 24 atoms, and those with Pr, Nd or a noble gas.", "properties": {"valence offset": {"bar": "missed, with a mean error in a change of 0.92 eV, against a bar of 0.35 and 1.76 for predicting no change", "least_change_taken_as_resolved": "0.95 eV"}, "conduction offset": {"bar": "missed, with a mean error in a change of 0.70 eV, against a bar of 0.35 and 1.42 for predicting no change", "least_change_taken_as_resolved": "0.95 eV"}}}, "known_limit": "Our DFT code often warns that a k-mesh, which is shifted off Γ, lacks the crystal's symmetry. For 107 bulk crystals with that warning, the HSE06 gaps were within 0.1 eV of VASP's. Its effect on the slabs is untested.", "warnings": ["Nothing tests how far the two crystals would react in time, or whether this interface could be grown. Other faces, endings or oxygen contents can give very different values."], "caution": "Some of these results are doubtful; see the notes after them.", "substrate": {"formula": "Ba2BiSbO6", "space_group": "R-3", "lattice_lengths_A": [6.066, 6.066, 14.669], "face": "(01-12)", "cells_in_the_ending": 1, "outer_planes_before_relaxing": "BiSbO₂, O₂ at 0.4 Å, Ba₂O at 2.3 Å, O at 2.5 Å", "on_the_relaxed_bare_face": "each element's outermost atom lies at a depth of 0.0 Å for Bi, 0.1 Å for O, 0.3 Å for Sb and 2.1 Å for Ba", "hse06_gap_eV": 2.59, "r2scan_rvv10_gap_without_spin_orbit_coupling_eV": 2.34, "spin_orbit_coupling_included": true, "bare_ionisation_energy_eV": 5.34, "bare_electron_affinity_eV": 2.74}, "film": {"formula": "MgGeAs2", "space_group": "I-42d", "lattice_lengths_A": [5.944, 5.944, 11.071], "face": "(001)", "cells_in_the_ending": 1, "outer_planes_before_relaxing": "As, MgGe at 1.4 Å, As₂ at 2.8 Å (the cut goes through a plane of As₂, and leaves it partly filled, with As)", "on_the_relaxed_bare_face": "each element's outermost atom lies at a depth of 0.0 Å for As, 1.0 Å for Ge and 1.2 Å for Mg", "note": "The lattice lengths are the unstrained crystal's, and the bare levels the strained film's.", "hse06_gap_eV": 1.51, "r2scan_rvv10_gap_without_spin_orbit_coupling_eV": 1.26, "spin_orbit_coupling_included": true, "bare_ionisation_energy_eV": 5.27, "bare_electron_affinity_eV": 3.75}, "fit": "1 cell of MgGeAs₂(001) on 1 of Ba₂BiSbO₆(01-12), with [100] along [01-1-1], in 36.5 Å² and 82 atoms; the film is strained by +2.1% and +1.2% in the plane and −2.3% along its normal", "values": {"valence_offset_eV": 1.32, "conduction_offset_eV": 0.24, "work_of_separation_J_per_m2": 1.45, "shortest_distance_across_A": 1.84, "interface_dipole_eV": 1.25, "alignment": "staggered (type II), with the lower conduction edge in Ba₂BiSbO₆ and the higher valence edge in MgGeAs₂"}, "standard_errors": {}, "definitions": {"valence_offset_eV": "The film's valence edge less the substrate's.", "conduction_offset_eV": "The film's conduction edge less the substrate's.", "work_of_separation_J_per_m2": "The energy to part the interface into two relaxed slabs, with the film still strained.", "shortest_distance_across_A": "The shortest distance between an atom of the substrate and one of the film.", "interface_dipole_eV": "How far joining raises the film's levels against the substrate's, from where a common vacuum level puts them."}, "search": ["the learned potential PET-MAD, with D3's dispersion, relaxed 64 placings of 2 pairs of endings in its first search and 64 more in its further one, and has a work of separation of 1.52 J/m² for the reported placing", "Ba₂BiSbO₆ ends, before relaxing and in one cell of its face, in BiSbO₂, O₂ at 0.4 Å, Ba₂O at 2.3 Å, O at 2.5 Å", "MgGeAs₂ ends, before relaxing and in one cell of its face, in As, MgGe at 1.4 Å, As₂ at 2.8 Å (the cut goes through a plane of As₂, and leaves it partly filled, with As)"], "other_endings": ["in the same functional, on the earlier build, with Ba₂BiSbO₆ ending in BaO, BiSbO₂ at 2.0 Å, O₂ at 2.3 Å (the cut goes through a plane of Ba₂O₂, and leaves it partly filled, with BaO), which ranks 0.46 J/m² behind: valence offset −0.13 eV, conduction offset −1.21 eV, dipole +1.23 eV and work of separation 1.17 J/m², with a bare ionisation energy of 3.91 eV for Ba₂BiSbO₆ and Mg–O nearest across (its joined cell's furthest atom, of Ge, moved 0.79 Å; less sure, for a rearranged bare slab)", "in the same DFT with Ba₂BiSbO₆ ending in Ba₂O, O at 0.3 Å, BiSbO₂ at 2.2 Å, O₂ at 2.5 Å, which ranks 0.47 J/m² behind: valence offset +1.48 eV, conduction offset +0.40 eV, dipole +3.62 eV and work of separation 0.99 J/m², with a bare ionisation energy of 3.12 eV for Ba₂BiSbO₆ and As–O nearest across (its joined cell's furthest atom, of Mg, moved 0.97 Å; less sure, for a rearranged bare slab and the start of a reaction or of mixing)", "in the same functional, on the earlier build, with Ba₂BiSbO₆ ending in BaO, BiSbO₂ at 2.0 Å, O₂ at 2.3 Å (the cut goes through a plane of Ba₂O₂, and leaves it partly filled, with BaO), in a second arrangement of those planes, which ranks 0.55 J/m² behind: valence offset +0.20 eV, conduction offset −0.88 eV, dipole +1.58 eV and work of separation 1.10 J/m², with a bare ionisation energy of 3.88 eV for Ba₂BiSbO₆ and Mg–O nearest across (its joined cell's furthest atom, of Mg, moved 1.45 Å; less sure, for a rearranged joined cell and a rearranged bare slab)"], "bonding": "shortest distance across 1.84 Å (As–O, the film's atom first); contacts within 1.17 times their covalent radii and 0.7 Å of both atoms' shortest: As–O 2.7 per nm² at 1.84 Å, Mg–O 2.7 per nm² at 1.95 Å, Ge–Sb 2.7 per nm² at 2.70 Å", "structure": {"cell_A": [[6.014, 0.0, 0.0], [0.0, 6.066, 0.0], [0.0, 0.0, 56.0]], "symbols": "O Ba Ba O O O Bi Sb O O O Ba Ba O O O Bi Sb O O O Ba Ba O O O Bi Sb O O O Ba Ba O O O Bi Sb O O O Ba Ba O O O Bi Sb O O As Mg Ge As As Mg Ge As As Mg Ge As As Mg Ge As As Mg Ge As As Mg Ge As As Mg Ge As As Mg Ge As", "substrate_atoms": 50, "positions_from_the_learned_potential_A": [[5.88, 0.31, 6.97], [2.61, 0.13, 7.17], [5.65, 2.96, 7.17], [2.83, 2.78, 7.16], [3.89, 4.72, 8.93], [1.12, 4.18, 8.97], [5.74, 0.01, 9.14], [2.77, 3.06, 9.14], [4.44, 1.96, 9.32], [1.66, 1.4, 9.34], [2.76, 3.32, 11.13], [5.85, 3.05, 11.38], [2.79, 6.06, 11.39], [5.87, 5.77, 11.57], [1.1, 1.54, 13.3], [4.31, 1.25, 13.33], [2.85, 3.03, 13.52], [5.86, 0.0, 13.52], [1.39, 4.82, 13.7], [4.6, 4.53, 13.73], [5.86, 0.29, 15.49], [2.89, 0.0, 15.64], [5.88, 3.03, 15.66], [2.9, 2.75, 15.81], [4.16, 4.57, 17.57], [1.36, 4.28, 17.6], [5.91, 0.0, 17.79], [2.9, 3.03, 17.79], [4.45, 1.78, 17.97], [1.65, 1.5, 18.0], [2.91, 3.32, 19.76], [5.95, 3.03, 19.92], [2.92, 0.0, 19.93], [5.96, 5.78, 20.08], [1.21, 1.54, 21.84], [4.42, 1.25, 21.87], [2.95, 3.04, 22.05], [5.95, 0.0, 22.05], [1.45, 4.79, 22.2], [4.67, 4.56, 22.25], [5.99, 0.34, 24.1], [2.95, 0.0, 24.08], [5.96, 3.0, 24.1], [3.08, 2.59, 24.42], [4.36, 4.66, 25.69], [1.44, 4.4, 25.6], [0.04, 5.87, 26.24], [3.18, 3.14, 26.29], [4.94, 2.17, 26.65], [2.22, 1.09, 26.66], [1.38, 4.51, 49.03], [2.14, 2.48, 47.65], [5.94, 4.91, 47.34], [0.82, 0.76, 46.19], [4.13, 3.68, 46.27], [2.52, 5.28, 44.87], [5.47, 2.23, 44.81], [3.99, 0.88, 43.47], [0.98, 3.59, 43.48], [5.5, 5.27, 42.12], [2.49, 2.23, 42.13], [3.84, 3.75, 40.77], [1.14, 0.72, 40.77], [5.49, 2.24, 39.41], [2.49, 5.26, 39.42], [0.99, 3.91, 38.06], [3.99, 0.56, 38.07], [2.49, 2.23, 36.71], [5.49, 5.27, 36.72], [0.83, 0.72, 35.36], [4.14, 3.76, 35.36], [2.49, 5.27, 34.0], [5.49, 2.23, 34.01], [4.02, 0.82, 32.66], [0.98, 3.61, 32.66], [5.53, 5.28, 31.19], [2.51, 2.22, 31.38], [3.8, 3.7, 29.99], [1.13, 0.87, 29.87], [5.6, 2.5, 28.44], [1.95, 4.13, 28.45], [2.86, 0.34, 28.2]], "relaxed_positions_A": [[5.88, 0.31, 6.97], [2.61, 0.13, 7.17], [5.65, 2.96, 7.17], [2.83, 2.78, 7.16], [3.89, 4.72, 8.93], [1.12, 4.18, 8.97], [5.74, 0.01, 9.14], [2.77, 3.06, 9.14], [4.44, 1.96, 9.32], [1.66, 1.4, 9.34], [2.76, 3.32, 11.13], [5.85, 3.05, 11.38], [2.79, 6.06, 11.39], [5.87, 5.77, 11.57], [1.1, 1.54, 13.3], [4.31, 1.25, 13.33], [2.85, 3.03, 13.52], [5.86, 0.0, 13.52], [1.39, 4.82, 13.7], [4.6, 4.53, 13.73], [5.86, 0.29, 15.49], [2.89, 0.0, 15.64], [5.88, 3.03, 15.66], [2.9, 2.75, 15.81], [4.16, 4.57, 17.57], [1.36, 4.28, 17.6], [5.91, 0.0, 17.79], [2.9, 3.03, 17.79], [4.45, 1.78, 17.97], [1.65, 1.5, 18.0], [2.91, 3.32, 19.76], [5.95, 3.03, 19.92], [2.92, 0.0, 19.93], [5.96, 5.78, 20.08], [1.21, 1.54, 21.84], [4.42, 1.25, 21.87], [2.95, 3.03, 22.06], [5.95, -0.0, 22.06], [1.45, 4.78, 22.18], [4.66, 4.56, 22.23], [5.98, 0.33, 24.08], [2.95, 0.0, 24.08], [5.95, 2.99, 24.11], [3.07, 2.59, 24.39], [4.35, 4.66, 25.69], [1.44, 4.41, 25.57], [0.04, 5.84, 26.26], [3.15, 3.14, 26.28], [4.92, 2.18, 26.61], [2.19, 1.1, 26.63], [1.38, 4.49, 49.04], [2.14, 2.47, 47.67], [5.94, 4.9, 47.36], [0.82, 0.75, 46.2], [4.13, 3.67, 46.28], [2.52, 5.26, 44.88], [5.47, 2.22, 44.82], [3.99, 0.86, 43.49], [0.98, 3.58, 43.49], [5.5, 5.26, 42.14], [2.49, 2.22, 42.14], [3.84, 3.74, 40.78], [1.14, 0.71, 40.78], [5.49, 2.22, 39.42], [2.49, 5.25, 39.44], [0.99, 3.9, 38.08], [3.99, 0.55, 38.08], [2.49, 2.22, 36.73], [5.49, 5.26, 36.73], [0.83, 0.7, 35.37], [4.14, 3.74, 35.37], [2.49, 5.26, 34.02], [5.49, 2.22, 34.03], [4.03, 0.81, 32.67], [0.98, 3.6, 32.67], [5.54, 5.27, 31.21], [2.51, 2.21, 31.37], [3.81, 3.7, 29.99], [1.14, 0.85, 29.85], [5.58, 2.47, 28.42], [1.94, 4.13, 28.47], [2.86, 0.35, 28.17]], "largest_force_eV_per_A": 0.015}, "notes_on_the_results": {"warnings": ["The slab of Ba₂BiSbO₆ carries a field, by which its levels are put 0.17 eV lower at the interface than in its middle. The values are less sure for that.", "MgGeAs₂'s bare levels, and so the dipole, are those of its partly filled plane, and may be far from a real surface's. So may the line-up, where the crystals hardly bond.", "The joined cell has rearranged, moving an atom of As in MgGeAs₂ by 1.5 Å, and another search could end elsewhere.", "The crystals have begun to react or mix, and the values include that. These atoms have lost at least half of their shortest bonds to their own crystal, and are bonded to the other: 1 As of MgGeAs₂ (from Mg to O).", "Alone, the slab of MgGeAs₂ has rearranged, moving an atom of As by 1.6 Å. Its bare levels are that slab's, and the work is measured against it.", "The comparison with measurements was made on an earlier build than this pair's runs, and wasn't repeated on theirs.", "The comparison with measurements had no search of the whole zone, and took every spin–orbit shift from r²SCAN, so it doesn't test how the edges of Ba₂BiSbO₆ are found here."]}, "run_times": ["structure search with the learned potential PET-MAD and D3 (82 atoms): 526 s on 16 vCPUs (AMD EPYC).", "r²SCAN+rVV10 potentials and edges of a bulk crystal in our DFT code, 2 runs (8 to 10 atoms): 5 to 6 s each on 16 vCPUs (AMD EPYC).", "HSE06 band edges of a bulk crystal in our DFT code, 2 runs (8 to 10 atoms): 11 to 21 s each on 16 vCPUs (AMD EPYC, Intel Xeon).", "r²SCAN+rVV10 relaxation of a slab in our DFT code, 5 runs (32 to 82 atoms): 62 to 450 s each on 16 vCPUs (AMD EPYC).", "r²SCAN+rVV10 single point of a slab in our DFT code, 5 runs (32 to 82 atoms): 25 to 143 s each on 16 vCPUs (AMD EPYC, Intel Xeon).", "structure search with the learned potential PET-MAD and D3 (82 atoms): 306 s on 16 vCPUs (Intel Xeon).", "r²SCAN+rVV10 single point of a slab in our DFT code, 3 runs (82 atoms): 102 to 142 s each on 16 vCPUs (AMD EPYC, Intel Xeon).", "r²SCAN+rVV10 single point of a slab in our DFT code, 4 runs (32 to 50 atoms): 36 to 90 s each on 8 vCPUs (AMD EPYC, Intel Xeon).", "potentials and band edges of a bulk crystal in our DFT code, in r²SCAN+rVV10, 2 runs (8 to 10 atoms): 6 to 11 s each on 16 vCPUs (AMD EPYC, Intel Xeon).", "r²SCAN+rVV10 relaxation of a slab in our DFT code, 4 runs (50 to 82 atoms): 41 to 340 s each on 16 vCPUs (AMD EPYC).", "energies of bare slabs, with their faces cut and relaxed, in the learned potential PET-MAD with D3, 2 runs (50 atoms): 36 to 39 s each on 4 vCPUs (AMD EPYC).", "HSE06 band edges of Ba₂BiSbO₆, at listed points and over the zone, in our DFT code (10 atoms): 13 s on 16 vCPUs (AMD EPYC).", "HSE06 band edges of Ba₂BiSbO₆ over the zone, without and with spin–orbit coupling, each started from r²SCAN, in our DFT code (10 atoms): 150 s on 16 vCPUs (Intel Xeon).", "HSE06 band edges of MgGeAs₂, at listed points and over the zone, in our DFT code (8 atoms): 18 s on 16 vCPUs (AMD EPYC)."]}